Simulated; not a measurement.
{"formula": "ScNi2Au", "space_group": "P4/mmm", "property": "orbital make-up of the electronic states", "method": {"name": "r²SCAN, with Löwdin's projections of the states", "program": "our DFT code", "known_error": "In our tests on 61 crystals, our DFT code and VASP agreed within 0.05 eV on a centre and 1 point on a share nine times in ten, but another choice of orbitals often changes a share by 10 to 60% of itself, and typically moves a centre by 0.1 eV, or by 0.3 for an early metal's d and 0.7 for a metal's p."}, "notes": ["Our DFT code projects the states on free atoms' orbitals, made orthogonal by Löwdin's method, and our own script averages over energy, so counts and shares are approximate.", "A shell's centre is the mean energy of the middle 80% of its filled states, over all its element's atoms, and its marks are the means around their 10% and 90% points. Its count includes its share of the bonds, so a formally empty shell has one too.", "Energies are from the Fermi level, and states are counted down to −12 eV, or −17 for Sc 3d. A shell may have gaps between its marks, so its centre is a mean and needn't be a level. Weight in a distant band can pull a mark far out, and the centre too.", "Densities of states are of both spins, and are converged to about 5%, except beside narrow peaks and in dips. Those at the Fermi level are averaged over about 0.1 eV, so beside a steep edge they take in its tail.", "The d shell of Sc is wide enough to take in part of the neighbours' states, so its weight in the filled states and at the Fermi level can be too high.", "These states are calculated without spin–orbit coupling, which would split Au 5d."], "caution": "Some of these results are doubtful; see the notes after them.", "structure": {"cell": {"a": 3.923, "c": 3.659}, "sites": [["Sc", "1a", 0, 0, 0], ["Ni", "2e", 0, 0.5, 0.5], ["Au", "1c", 0.5, 0.5, 0]], "relaxed_in": "r²SCAN", "starting_structure": "a guess, made by putting other elements into a known structure and scaling its cell"}, "values": {"filled_shells": {"Sc 3d": {"electrons_per_atom": 2.0, "centre_eV": -3.28, "lower_mark_eV": -6.5, "upper_mark_eV": -1.3}, "Ni 3d": {"electrons_per_atom": 8.9, "centre_eV": -2.17, "lower_mark_eV": -3.6, "upper_mark_eV": -1.3}, "Au 5d": {"electrons_per_atom": 9.6, "centre_eV": -6.03, "lower_mark_eV": -6.8, "upper_mark_eV": -4.0}}, "states_at_the_fermi_level_per_eV_per_atom": 0.2, "mean_states_per_eV_per_atom_in_ranges_from_the_fermi_level": {"−1.5 to 0 eV": 0.64, "−0.3 to 0 eV": 0.087, "0 to 0.3 eV": 0.53, "0 to 1.5 eV": 0.96}, "shares_at_the_fermi_level_percent": {"Ni 3d": 45, "Sc 3d": 8, "Au 5d": 2, "the rest": 45}, "states_at_the_fermi_level_per_eV_per_atom_of_its_element": {"Sc 3d": 0.064, "Ni 3d": 0.18, "Au 5d": 0.018}}, "ground_state": {"method": "r²SCAN", "program": "our DFT code", "energy_above_hull_meV_per_atom": 63, "magnetic_order": "none"}, "notes_on_the_results": {"notes": ["Within 1.5 eV of the Fermi level the density of states, per eV and atom and averaged over about 0.1 eV, is highest (1.72) at the lower end of that range. Within 1.5 eV of the Fermi level it is lowest (0.056) at −0.40 eV.", "The rest of the states lies in shells that aren't named, such as most elements' outer s, or in no orbital, as between the atoms. At the Fermi level it is so large that the named shells are a poor description. Most metals' empty p shells aren't projected on, so their neighbours' counts and shares take in part of that weight."]}, "run_times": {"this_property": ["Our DFT code, r²SCAN single point with density of states (4 atoms, 810 k-points, 5,202-point k-mesh for the density of states): 19 s on 4 vCPUs (AMD EPYC)."]}}